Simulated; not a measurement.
{"material": "amorphous Al₅₄Si₄₆ oxynitride with 5% N", "family": "silicate, aluminate and oxynitride glasses", "design": {"Al": 54, "Mg": 0, "Sr": 0, "La": 0, "Y": 0, "Sc": 0, "Ta": 0, "Ti": 0, "nitrogen": 5}, "nominal_atomic_percent": {"Al": 20.09, "Si": 17.11, "O": 59.66, "N": 3.14}, "method": "One small cell of this glass, which a learned potential quenched from the melt. r²SCAN in the DFT code relaxed the atoms without spin, in a cell whose volume the potential had set, and HSE06 was run on the result. A gap lies between a cell's highest filled and lowest empty levels at Γ, so tail and defect states count. The formation energy is from the elements' crystals and O₂ and N₂ molecules, with no correction. The quench is many orders of magnitude faster than any real melt's, and the glass has no hydrogen or pores, so a deposited film may be denser or lighter. This composition may crystallise, unmix or lose nitrogen when it is really melted.", "check_against_measurements": "None of these values has been checked against measurements.", "atoms_in_the_cell": {"Al": 16, "N": 2, "O": 47, "Si": 13}, "shows_crystalline_order": false, "formation_energy_ev_per_atom": -2.919, "r2scan_gap_ev": 3.875, "hse06_gap_ev": 4.851, "relaxation": {"converged": true, "steps": 7, "energy_change_ev": -0.096, "largest_force_left_ev_per_angstrom": 0.022}, "structure_from_the_learned_potential": {"cubic_cell_side_angstrom": 10.028, "positions_angstrom": {"Al": [[5.065, 6.721, 8.455], [1.216, 5.121, 4.681], [3.015, 9.806, 5.488], [9.781, 5.09, 9.604], [6.89, 5.51, 0.494], [2.124, 5.309, 2.14], [9.553, 8.882, 8.453], [4.117, 4.207, 4.49], [0.724, 1.999, 9.008], [7.957, 8.289, 3.224], [6.36, 0.366, 4.93], [6.249, 0.923, 8.32], [1.258, 8.402, 2.806], [4.146, 8.782, 3.336], [9.135, 6.023, 2.57], [7.088, 8.471, 6.508]], "N": [[0.563, 0.315, 8.254], [5.703, 9.744, 9.632]], "O": [[1.876, 2.841, 7.992], [4.998, 7.312, 3.449], [2.719, 8.999, 7.004], [5.748, 5.106, 4.533], [7.702, 1.574, 9.033], [4.038, 9.292, 1.727], [5.836, 7.549, 7.164], [1.337, 5.567, 0.179], [0.442, 6.355, 5.604], [7.094, 8.704, 1.799], [8.676, 5.683, 0.902], [2.343, 1.743, 2.826], [8.017, 3.839, 4.016], [1.283, 3.677, 5.567], [9.577, 5.877, 8.113], [0.696, 9.831, 2.109], [1.227, 8.083, 9.139], [3.558, 6.971, 9.336], [2.513, 1.374, 5.793], [0.532, 5.129, 3.001], [7.561, 6.493, 3.325], [5.85, 5.272, 1.852], [4.52, 2.923, 3.447], [7.299, 8.84, 4.741], [9.481, 3.36, 9.384], [4.672, 9.878, 4.672], [3.03, 3.99, 1.552], [3.825, 3.627, 6.197], [6.305, 7.039, 9.828], [5.09, 2.208, 8.057], [5.021, 5.022, 8.044], [2.131, 7.19, 1.697], [8.813, 8.014, 6.964], [7.857, 2.699, 1.525], [3.052, 0.046, 9.441], [7.208, 1.394, 3.844], [6.668, 0.204, 6.712], [8.255, 8.723, 9.506], [2.843, 5.301, 3.933], [6.465, 3.494, 6.306], [4.348, 1.733, 1.012], [7.978, 5.668, 5.956], [7.049, 4.129, 9.529], [0.952, 1.952, 0.677], [9.743, 2.018, 3.109], [9.649, 7.687, 3.01], [2.475, 8.765, 4.067]], "Si": [[4.308, 0.192, 0.456], [2.278, 2.797, 6.451], [8.178, 2.431, 3.11], [7.16, 4.476, 5.253], [0.9, 1.383, 2.151], [5.958, 6.109, 3.184], [3.581, 2.602, 2.161], [5.144, 3.615, 7.334], [2.14, 6.994, 10.023], [7.954, 2.866, 9.915], [9.274, 6.408, 6.654], [2.024, 9.497, 8.361], [6.834, 8.627, 0.199]]}}, "structure_relaxed_by_dft": {"cubic_cell_side_angstrom": 10.028, "positions_angstrom": {"Al": [[5.05, 6.718, 8.431], [1.215, 5.103, 4.667], [3.024, 9.788, 5.523], [9.787, 5.066, 9.588], [6.879, 5.505, 0.497], [2.141, 5.308, 2.118], [9.552, 8.891, 8.477], [4.127, 4.203, 4.488], [0.719, 2.017, 9.008], [7.974, 8.311, 3.229], [6.377, 0.367, 4.956], [6.226, 0.914, 8.347], [1.302, 8.439, 2.776], [4.167, 8.793, 3.363], [9.172, 6.071, 2.538], [7.102, 8.467, 6.53]], "N": [[0.548, 0.329, 8.261], [5.66, 9.73, 9.641]], "O": [[1.865, 2.854, 7.98], [5.049, 7.335, 3.476], [2.753, 8.997, 7.054], [5.764, 5.116, 4.539], [7.656, 1.564, 9.09], [4.024, 9.292, 1.758], [5.83, 7.549, 7.146], [1.337, 5.555, 0.173], [0.42, 6.347, 5.568], [7.111, 8.666, 1.788], [8.675, 5.693, 0.885], [2.349, 1.821, 2.826], [8.024, 3.783, 4.062], [1.26, 3.652, 5.534], [9.596, 5.852, 8.096], [0.785, 9.86, 2.041], [1.208, 8.078, 9.131], [3.546, 6.99, 9.327], [2.495, 1.352, 5.796], [0.54, 5.136, 2.977], [7.611, 6.502, 3.346], [5.877, 5.289, 1.883], [4.551, 2.943, 3.428], [7.314, 8.839, 4.755], [9.435, 3.351, 9.359], [4.685, 9.88, 4.706], [3.087, 4.027, 1.523], [3.802, 3.613, 6.181], [6.276, 7.02, 9.819], [5.058, 2.19, 8.052], [4.983, 5.019, 8.014], [2.137, 7.188, 1.682], [8.827, 7.992, 6.959], [7.86, 2.728, 1.544], [2.995, 0.07, 9.504], [7.21, 1.342, 3.81], [6.683, 0.197, 6.739], [8.187, 8.736, 9.439], [2.843, 5.288, 3.925], [6.434, 3.464, 6.305], [4.353, 1.735, 1.017], [7.971, 5.624, 5.996], [7.002, 4.122, 9.536], [0.966, 2.024, 0.679], [9.745, 1.97, 3.111], [9.673, 7.738, 2.977], [2.492, 8.753, 4.08]], "Si": [[4.28, 0.193, 0.48], [2.248, 2.778, 6.435], [8.189, 2.403, 3.108], [7.154, 4.449, 5.265], [0.935, 1.418, 2.137], [6.003, 6.129, 3.206], [3.605, 2.631, 2.145], [5.113, 3.6, 7.329], [2.124, 6.986, 9.999], [7.925, 2.87, 9.93], [9.272, 6.392, 6.646], [2.012, 9.516, 8.383], [6.795, 8.613, 0.195]]}}, "run_times": ["a learned potential's quench at 7 K/ps in LAMMPS, 4 melts to a run, 4 runs (398 to 403 atoms): 3,898 to 4,359 s each on 4 vCPUs (AMD EPYC).", "a learned potential's quench of 6 small cells in LAMMPS (78 atoms): 241 s on 4 vCPUs (AMD EPYC).", "r²SCAN relaxation, 6 runs (78 to 83 atoms): 22 to 132 s each on 16 vCPUs (AMD EPYC).", "r²SCAN single point, 6 runs (78 to 83 atoms): 7 to 15 s each on 16 vCPUs (AMD EPYC, Intel Xeon).", "HSE06 single point, 6 runs (78 to 83 atoms): 13 to 27 s each on 16 vCPUs (AMD EPYC)."]}